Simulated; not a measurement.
{"series": "Thermal ALD from Rh(acac)3 and O2", "what_changes": "the film or its face", "about": "These values are gathered from the members' own records, and the series may have further members that aren't given here. A pair of members is compared in the methods that have both. The methods disagree on it if two put it in opposite orders, each by more than any stated margin, and it's otherwise too close to tell if one is within that margin. Signs are counted likewise. A percentage is null where the mean size is within the margin. Agreement between methods doesn't show that they're right.", "quantities": [{"quantity": "the lowest temperature at which the film grows, limited or not, in K", "methods_and_checks": ["Our own mean-field simulations of thermal ALD on one face of the film, every 25 °C from 50 to 650 °C, with rate constants from plane-wave DFT: rev-vdW-DF2's structures and vibrations, and each functional's single points. Doses are 10 Pa of the precursor for 2 s and 100 Pa of each co-reactant for 10 s. optB88-vdW is close kin to rev-vdW-DF2, and RPBE has no dispersion, which can give a molecule a false barrier to landing. The model has only the film's own surface and buries free carbon only where a quantity says so, so it can miss the decomposition that ends a real window. It assumes that by-products never return, so that an uphill cycle can run, that a dose of Si or B limits itself, and that just one layer of a compound film can react in a cycle, and mixes freely. It also assumes that H and a co-reactant's own species don't crowd the precursor's, though in DFT's layers they do. Many windows rest on that, so a note gives rev-vdW-DF2's value with shared crowding where it differs. Each cycle has its own list of steps, whose choice can change a carbon-bearing precursor's growth hundreds of times, and decide whether there is any. A full layer can jam, since a step's products need their whole size in it, which can give a false lack of growth. Growth can be very sensitive to those sizes: making one residue 7% smaller cut one cycle's a hundredfold, and giving fragments that differ only in H their own sizes, in place of one, moved some onsets by over 200 K, in several functionals alike. Growth counts as the film's where it's near its composition, the precursor doesn't go on depositing with its residues, and no one foreign solid stays favoured, with over one atom a nm² of its foreign elements on the face, through all the doses (in unlimited growth, the precursor's) of the last cycle, or of most of the last ones where they swing. One usually is after some dose, so a real film may be impure. Growth doesn't count as self-limited where a longer dose of the precursor, or of a co-reactant with Al or Zn, was found to raise the deposit steeply, to several layers. All four functionals put every checked deposition from a halide, a carbonyl or RuO4 too far uphill, by about half of its enthalpy's mean size, so a lack of growth, or etching, may be false even where they agree. This model missed our pass mark against published processes (70% of each outcome right, and temperatures within 50 K, better than guessing their median and 75% in order). So did an earlier version, whose cases guided its changes. It ran at its own doses, on flat faces, and is fitted to no case, but wasn't built blind to any. Growth counted, self-limited or not, at any temperature that the paper tried, unless one foreign solid stayed favoured. The figures are rev-vdW-DF2's. Its new cases are too few for a pass. Of 6 processes that grew the metal, it grew it in 3, but all of those are just old cases with one more dose. In 6 that grew an oxide or a nitride, it grew no metal, but nothing else either. For 7 precursors, its temperatures of decomposition were a mean 219 K from the published ones (42% of the absolute temperature; +162 K with its sign), or 120 K (23%; +40 K) if their carbon can become graphite, against 85 K for guessing their median. Many of the published ones are only upper bounds, and one is disputed. On the old cases, which are no test of the changes, it grew the metal in 19 of the 24 that did (RPBE in 4, and rev-vdW-DF2 in 2 if every adsorbate crowds every other), and wrongly in 3 of the 11 that didn't. It was off by 78 K (16%; +58 K) in 18 lowest reported temperatures of growth, against 47 K for guessing, and by 267 K (50%; +255 K) in 8 of decomposition, or 126 K (24%; +37 K) with graphite, against 86 K. Temperatures outside 50 to 650 °C count as those ends, and without graphite 9 of the 15 precursors didn't decompose below 650 °C. Most of the processes that grew the metal burn the ligands of Ru, Rh or Ir, and none confirms the model's growth from a chloride, or of a silicide or an aluminide. The model also missed our pass mark on published processes for Co, Cu, Ni, Pt, W and four nitrides, with no silicide or aluminide among them. They were listed beforehand, but the model was then changed after runs on closely related cycles, and a few weren't calculated. In rev-vdW-DF2 it grew the metal in 13 of 15 that did (7 if every adsorbate crowds every other, and 4 in RPBE), though two of those were only a Cu precursor's own decomposition. The count stayed at 13 until more of nitrogen's steps were added, which made it 14, but that came after these results had been seen, so the gain is no test. It grew the metal in just 2 of 12 more that had been set aside as poorer tests. It grew a conducting nitride in 2 of 10 that did, and only from 450 °C. Of 28 that gave an oxide, another nitride or nothing, it wrongly grew the conductor in 11 (4 with that crowding), and nothing in 14. With O₂ or O₃ as the only co-reactant, all 12 processes of Co, Cu, Ni and W really gave oxides, but it gave the metal in 7. It was off by a mean 122 K (23% of the absolute temperature; +89 K with its sign) in 11 lowest reported temperatures of growth, most of all on the nitrides, against 79 K for guessing their median. In 11 temperatures of decomposition, many only bounds and none on Cu or Ni, it was off by 264 K (51%; +264 K), or 135 K (26%; +84 K) with graphite, against 66 K. Those figures count as 650 °C the 2 that didn't grow below that, and the 7 that didn't decompose (1 with graphite)."], "members": [{"member": "Rh(100)", "note": "None up to 923 K in RPBE. With shared crowding, 848 K. The cycles already deposit from 398 K in rev-vdW-DF2 (solid RhO2), and only the favouring of that solid keeps this from counting. How much of it would form wasn't calculated. At 275 °C rev-vdW-DF2 favours solid C after Rh(acac)3, by 0.67 eV an atom; and RhO2 after O2, by 0.46 eV an atom. The model keeps such atoms on top, for another dose to remove, so a real film may be less pure, or that solid. The precursor's carbon has no sink in the model's main runs, so any that stays shuts the face, and limits the growth by assumption. A lack of deposition by the precursor alone, or a window's upper end, is therefore no sign that it's stable. In the other limit, if its carbon can also become graphite with no barrier, which may be too easy, the precursor alone first goes on depositing at 225 °C in rev-vdW-DF2. Only bare C atoms and chains become graphite, so any other fragments can jam the face, and delay that by over 100 K. RhO2 leaves as fast as its vapour pressure in the model allows at 350 to 425 °C in RPBE. That rate is an upper bound, and the pressure can be several powers of ten off, so any etching, onset or end of growth there is unsure. Up to 400 °C the film is etched as RhO2 in only some functionals (375 to 400 °C in RPBE), so that may be their error. At 375 °C that gas's vapour pressure is about 1e-17 Pa in rev-vdW-DF2, 1e-23 Pa in r²SCAN+rVV10, 1e-18 Pa in optB88-vdW and 1e-5 Pa in RPBE. Near or below the simulated amounts of O*, DFT's layers rebuild the face or react, so their saturation is unsure, and a real face may go on reacting.", "rev-vdW-DF2": 423.0, "r²SCAN+rVV10": 423.0, "optB88-vdW": 423.0}, {"member": "Rh(111)", "note": "None up to 923 K in RPBE. With shared crowding, none. The cycles already deposit from 423 K in rev-vdW-DF2 (solid C), 473 K in r²SCAN+rVV10 (solid C) and 423 K in optB88-vdW (solid C), and only the favouring of that solid keeps this from counting. How much of it would form wasn't calculated. At 300 °C rev-vdW-DF2 favours solid C after Rh(acac)3, by 0.93 eV an atom; and RhO2 after O2, by 0.40 eV an atom. The model keeps such atoms on top, for another dose to remove, so a real film may be less pure, or that solid. The precursor's carbon has no sink in the model's main runs, so any that stays shuts the face, and limits the growth by assumption. A lack of deposition by the precursor alone, or a window's upper end, is therefore no sign that it's stable. In the other limit, if its carbon can also become graphite with no barrier, which may be too easy, the precursor alone first goes on depositing at 225 °C in rev-vdW-DF2. Only bare C atoms and chains become graphite, so any other fragments can jam the face, and delay that by over 100 K. RhO2 leaves as fast as its vapour pressure in the model allows at 350 to 400 °C in RPBE. That rate is an upper bound, and the pressure can be several powers of ten off, so any etching, onset or end of growth there is unsure. Up to 400 °C the film is etched as RhO2 in only some functionals (375 to 400 °C in RPBE), so that may be their error. At 375 °C that gas's vapour pressure is about 1e-17 Pa in rev-vdW-DF2, 1e-23 Pa in r²SCAN+rVV10, 1e-18 Pa in optB88-vdW and 1e-5 Pa in RPBE.", "rev-vdW-DF2": 448.0, "r²SCAN+rVV10": 498.0, "optB88-vdW": 448.0}, {"member": "Rh(211)", "note": "None up to 923 K in RPBE. With shared crowding, 923 K. The cycles already deposit from 373 K in optB88-vdW (solid C), and only the favouring of that solid keeps this from counting. How much of it would form wasn't calculated. At 275 °C rev-vdW-DF2 favours solid C after Rh(acac)3, by 0.66 eV an atom; and RhO2 after O2, by 0.46 eV an atom. The model keeps such atoms on top, for another dose to remove, so a real film may be less pure, or that solid. In the model all sites are alike, and each fragment and top has the best place that was found, so on this face every site can act as the step's edge, and the terraces have no paths of their own. The precursor's carbon has no sink in the model's main runs, so any that stays shuts the face, and limits the growth by assumption. A lack of deposition by the precursor alone, or a window's upper end, is therefore no sign that it's stable. In the other limit, if its carbon can also become graphite with no barrier, which may be too easy, the precursor alone first goes on depositing at 200 °C in rev-vdW-DF2. Only bare C atoms and chains become graphite, so any other fragments can jam the face, and delay that by over 100 K. RhO2 leaves as fast as its vapour pressure in the model allows at 350 to 425 °C in RPBE. That rate is an upper bound, and the pressure can be several powers of ten off, so any etching, onset or end of growth there is unsure. Up to 400 °C the film is etched as RhO2 in only some functionals (375 to 400 °C in RPBE), so that may be their error. At 375 °C that gas's vapour pressure is about 1e-17 Pa in rev-vdW-DF2, 1e-23 Pa in r²SCAN+rVV10, 1e-18 Pa in optB88-vdW and 1e-5 Pa in RPBE. In rev-vdW-DF2 at 75 to 150 and 325 to 650 °C the cycles leave over 1.5 units of adsorbed oxide on each nm². It's crowded by its footprint, a rough rule on which the growth can depend strongly. Near or below the simulated amounts of C* and O*, DFT's layers rebuild the face or react, so their saturation is unsure, and a real face may go on reacting.", "rev-vdW-DF2": 373.0, "r²SCAN+rVV10": 448.0, "optB88-vdW": 398.0}], "agreement": {"margin": 25.0, "all methods": {"on_each_member's_sign": {"agree": 3, "disagree": 0}, "on_each_pair's_order": {"agree": 1, "disagree": 0, "too_close_to_tell": 2}}, "r²SCAN+rVV10 against rev-vdW-DF2": {"on_each_member's_sign": {"agree": 3, "disagree": 0}, "on_each_pair's_order": {"agree": 1, "disagree": 0, "too_close_to_tell": 2}, "mean_difference": 41.7, "mean_absolute_difference_as_percent_of_the_mean_size": 10.0, "mean_absolute_difference_in_changes_between_members_as_percent_of_their_mean_size": 100.0}, "optB88-vdW against rev-vdW-DF2": {"on_each_member's_sign": {"agree": 3, "disagree": 0}, "on_each_pair's_order": {"agree": 1, "disagree": 0, "too_close_to_tell": 2}, "mean_difference": 8.33, "mean_absolute_difference_as_percent_of_the_mean_size": 2.0, "mean_absolute_difference_in_changes_between_members_as_percent_of_their_mean_size": 33.3}}}, {"quantity": "the lowest temperature at which one dose of the precursor by itself leaves a C atom a nm² in broken ligands, in K", "methods_and_checks": ["Our own mean-field simulations of thermal ALD on one face of the film, every 25 °C from 50 to 650 °C, with rate constants from plane-wave DFT: rev-vdW-DF2's structures and vibrations, and each functional's single points. Doses are 10 Pa of the precursor for 2 s and 100 Pa of each co-reactant for 10 s. optB88-vdW is close kin to rev-vdW-DF2, and RPBE has no dispersion, which can give a molecule a false barrier to landing. The model has only the film's own surface and buries free carbon only where a quantity says so, so it can miss the decomposition that ends a real window. It assumes that by-products never return, so that an uphill cycle can run, that a dose of Si or B limits itself, and that just one layer of a compound film can react in a cycle, and mixes freely. It also assumes that H and a co-reactant's own species don't crowd the precursor's, though in DFT's layers they do. Many windows rest on that, so a note gives rev-vdW-DF2's value with shared crowding where it differs. Each cycle has its own list of steps, whose choice can change a carbon-bearing precursor's growth hundreds of times, and decide whether there is any. A full layer can jam, since a step's products need their whole size in it, which can give a false lack of growth. Growth can be very sensitive to those sizes: making one residue 7% smaller cut one cycle's a hundredfold, and giving fragments that differ only in H their own sizes, in place of one, moved some onsets by over 200 K, in several functionals alike. Growth counts as the film's where it's near its composition, the precursor doesn't go on depositing with its residues, and no one foreign solid stays favoured, with over one atom a nm² of its foreign elements on the face, through all the doses (in unlimited growth, the precursor's) of the last cycle, or of most of the last ones where they swing. One usually is after some dose, so a real film may be impure. Growth doesn't count as self-limited where a longer dose of the precursor, or of a co-reactant with Al or Zn, was found to raise the deposit steeply, to several layers. All four functionals put every checked deposition from a halide, a carbonyl or RuO4 too far uphill, by about half of its enthalpy's mean size, so a lack of growth, or etching, may be false even where they agree. This model missed our pass mark against published processes (70% of each outcome right, and temperatures within 50 K, better than guessing their median and 75% in order). So did an earlier version, whose cases guided its changes. It ran at its own doses, on flat faces, and is fitted to no case, but wasn't built blind to any. Growth counted, self-limited or not, at any temperature that the paper tried, unless one foreign solid stayed favoured. The figures are rev-vdW-DF2's. Its new cases are too few for a pass. Of 6 processes that grew the metal, it grew it in 3, but all of those are just old cases with one more dose. In 6 that grew an oxide or a nitride, it grew no metal, but nothing else either. For 7 precursors, its temperatures of decomposition were a mean 219 K from the published ones (42% of the absolute temperature; +162 K with its sign), or 120 K (23%; +40 K) if their carbon can become graphite, against 85 K for guessing their median. Many of the published ones are only upper bounds, and one is disputed. On the old cases, which are no test of the changes, it grew the metal in 19 of the 24 that did (RPBE in 4, and rev-vdW-DF2 in 2 if every adsorbate crowds every other), and wrongly in 3 of the 11 that didn't. It was off by 78 K (16%; +58 K) in 18 lowest reported temperatures of growth, against 47 K for guessing, and by 267 K (50%; +255 K) in 8 of decomposition, or 126 K (24%; +37 K) with graphite, against 86 K. Temperatures outside 50 to 650 °C count as those ends, and without graphite 9 of the 15 precursors didn't decompose below 650 °C. Most of the processes that grew the metal burn the ligands of Ru, Rh or Ir, and none confirms the model's growth from a chloride, or of a silicide or an aluminide. The model also missed our pass mark on published processes for Co, Cu, Ni, Pt, W and four nitrides, with no silicide or aluminide among them. They were listed beforehand, but the model was then changed after runs on closely related cycles, and a few weren't calculated. In rev-vdW-DF2 it grew the metal in 13 of 15 that did (7 if every adsorbate crowds every other, and 4 in RPBE), though two of those were only a Cu precursor's own decomposition. The count stayed at 13 until more of nitrogen's steps were added, which made it 14, but that came after these results had been seen, so the gain is no test. It grew the metal in just 2 of 12 more that had been set aside as poorer tests. It grew a conducting nitride in 2 of 10 that did, and only from 450 °C. Of 28 that gave an oxide, another nitride or nothing, it wrongly grew the conductor in 11 (4 with that crowding), and nothing in 14. With O₂ or O₃ as the only co-reactant, all 12 processes of Co, Cu, Ni and W really gave oxides, but it gave the metal in 7. It was off by a mean 122 K (23% of the absolute temperature; +89 K with its sign) in 11 lowest reported temperatures of growth, most of all on the nitrides, against 79 K for guessing their median. In 11 temperatures of decomposition, many only bounds and none on Cu or Ni, it was off by 264 K (51%; +264 K), or 135 K (26%; +84 K) with graphite, against 66 K. Those figures count as 650 °C the 2 that didn't grow below that, and the 7 that didn't decompose (1 with graphite)."], "members": [{"member": "Rh(100)", "note": "None up to 923 K in RPBE. Perhaps lower in rev-vdW-DF2, r²SCAN+rVV10 and optB88-vdW. The precursor's carbon has no sink in the model's main runs, so any that stays shuts the face, and limits the growth by assumption. A lack of deposition by the precursor alone, or a window's upper end, is therefore no sign that it's stable. In the other limit, if its carbon can also become graphite with no barrier, which may be too easy, the precursor alone first goes on depositing at 225 °C in rev-vdW-DF2. Only bare C atoms and chains become graphite, so any other fragments can jam the face, and delay that by over 100 K. Near or below the simulated amounts of O*, DFT's layers rebuild the face or react, so their saturation is unsure, and a real face may go on reacting.", "rev-vdW-DF2": 323.0, "r²SCAN+rVV10": 323.0, "optB88-vdW": 323.0}, {"member": "Rh(111)", "note": "None up to 923 K in RPBE. Perhaps lower in rev-vdW-DF2, r²SCAN+rVV10 and optB88-vdW. The precursor's carbon has no sink in the model's main runs, so any that stays shuts the face, and limits the growth by assumption. A lack of deposition by the precursor alone, or a window's upper end, is therefore no sign that it's stable. In the other limit, if its carbon can also become graphite with no barrier, which may be too easy, the precursor alone first goes on depositing at 225 °C in rev-vdW-DF2. Only bare C atoms and chains become graphite, so any other fragments can jam the face, and delay that by over 100 K.", "rev-vdW-DF2": 323.0, "r²SCAN+rVV10": 323.0, "optB88-vdW": 323.0}, {"member": "Rh(211)", "note": "None up to 923 K in RPBE. Perhaps lower in rev-vdW-DF2, r²SCAN+rVV10 and optB88-vdW. In the model all sites are alike, and each fragment and top has the best place that was found, so on this face every site can act as the step's edge, and the terraces have no paths of their own. The precursor's carbon has no sink in the model's main runs, so any that stays shuts the face, and limits the growth by assumption. A lack of deposition by the precursor alone, or a window's upper end, is therefore no sign that it's stable. In the other limit, if its carbon can also become graphite with no barrier, which may be too easy, the precursor alone first goes on depositing at 200 °C in rev-vdW-DF2. Only bare C atoms and chains become graphite, so any other fragments can jam the face, and delay that by over 100 K. Near or below the simulated amounts of C* and O*, DFT's layers rebuild the face or react, so their saturation is unsure, and a real face may go on reacting.", "rev-vdW-DF2": 323.0, "r²SCAN+rVV10": 323.0, "optB88-vdW": 323.0}], "agreement": {"margin": 25.0, "all methods": {"on_each_member's_sign": {"agree": 3, "disagree": 0}, "on_each_pair's_order": {"agree": 0, "disagree": 0, "too_close_to_tell": 3}}, "r²SCAN+rVV10 against rev-vdW-DF2": {"on_each_member's_sign": {"agree": 3, "disagree": 0}, "on_each_pair's_order": {"agree": 0, "disagree": 0, "too_close_to_tell": 3}, "mean_difference": 0.0, "mean_absolute_difference_as_percent_of_the_mean_size": 0.0, "mean_absolute_difference_in_changes_between_members_as_percent_of_their_mean_size": null}, "optB88-vdW against rev-vdW-DF2": {"on_each_member's_sign": {"agree": 3, "disagree": 0}, "on_each_pair's_order": {"agree": 0, "disagree": 0, "too_close_to_tell": 3}, "mean_difference": 0.0, "mean_absolute_difference_as_percent_of_the_mean_size": 0.0, "mean_absolute_difference_in_changes_between_members_as_percent_of_their_mean_size": null}}}, {"quantity": "the lowest temperature at which the precursor by itself goes on depositing if its carbon can also become graphite with no barrier, in K", "methods_and_checks": ["Our own mean-field simulations of thermal ALD on one face of the film, every 25 °C from 50 to 650 °C, with rate constants from plane-wave DFT: rev-vdW-DF2's structures and vibrations, and each functional's single points. Doses are 10 Pa of the precursor for 2 s and 100 Pa of each co-reactant for 10 s. optB88-vdW is close kin to rev-vdW-DF2, and RPBE has no dispersion, which can give a molecule a false barrier to landing. The model has only the film's own surface and buries free carbon only where a quantity says so, so it can miss the decomposition that ends a real window. It assumes that by-products never return, so that an uphill cycle can run, that a dose of Si or B limits itself, and that just one layer of a compound film can react in a cycle, and mixes freely. It also assumes that H and a co-reactant's own species don't crowd the precursor's, though in DFT's layers they do. Many windows rest on that, so a note gives rev-vdW-DF2's value with shared crowding where it differs. Each cycle has its own list of steps, whose choice can change a carbon-bearing precursor's growth hundreds of times, and decide whether there is any. A full layer can jam, since a step's products need their whole size in it, which can give a false lack of growth. Growth can be very sensitive to those sizes: making one residue 7% smaller cut one cycle's a hundredfold, and giving fragments that differ only in H their own sizes, in place of one, moved some onsets by over 200 K, in several functionals alike. Growth counts as the film's where it's near its composition, the precursor doesn't go on depositing with its residues, and no one foreign solid stays favoured, with over one atom a nm² of its foreign elements on the face, through all the doses (in unlimited growth, the precursor's) of the last cycle, or of most of the last ones where they swing. One usually is after some dose, so a real film may be impure. Growth doesn't count as self-limited where a longer dose of the precursor, or of a co-reactant with Al or Zn, was found to raise the deposit steeply, to several layers. All four functionals put every checked deposition from a halide, a carbonyl or RuO4 too far uphill, by about half of its enthalpy's mean size, so a lack of growth, or etching, may be false even where they agree. This model missed our pass mark against published processes (70% of each outcome right, and temperatures within 50 K, better than guessing their median and 75% in order). So did an earlier version, whose cases guided its changes. It ran at its own doses, on flat faces, and is fitted to no case, but wasn't built blind to any. Growth counted, self-limited or not, at any temperature that the paper tried, unless one foreign solid stayed favoured. The figures are rev-vdW-DF2's. Its new cases are too few for a pass. Of 6 processes that grew the metal, it grew it in 3, but all of those are just old cases with one more dose. In 6 that grew an oxide or a nitride, it grew no metal, but nothing else either. For 7 precursors, its temperatures of decomposition were a mean 219 K from the published ones (42% of the absolute temperature; +162 K with its sign), or 120 K (23%; +40 K) if their carbon can become graphite, against 85 K for guessing their median. Many of the published ones are only upper bounds, and one is disputed. On the old cases, which are no test of the changes, it grew the metal in 19 of the 24 that did (RPBE in 4, and rev-vdW-DF2 in 2 if every adsorbate crowds every other), and wrongly in 3 of the 11 that didn't. It was off by 78 K (16%; +58 K) in 18 lowest reported temperatures of growth, against 47 K for guessing, and by 267 K (50%; +255 K) in 8 of decomposition, or 126 K (24%; +37 K) with graphite, against 86 K. Temperatures outside 50 to 650 °C count as those ends, and without graphite 9 of the 15 precursors didn't decompose below 650 °C. Most of the processes that grew the metal burn the ligands of Ru, Rh or Ir, and none confirms the model's growth from a chloride, or of a silicide or an aluminide. The model also missed our pass mark on published processes for Co, Cu, Ni, Pt, W and four nitrides, with no silicide or aluminide among them. They were listed beforehand, but the model was then changed after runs on closely related cycles, and a few weren't calculated. In rev-vdW-DF2 it grew the metal in 13 of 15 that did (7 if every adsorbate crowds every other, and 4 in RPBE), though two of those were only a Cu precursor's own decomposition. The count stayed at 13 until more of nitrogen's steps were added, which made it 14, but that came after these results had been seen, so the gain is no test. It grew the metal in just 2 of 12 more that had been set aside as poorer tests. It grew a conducting nitride in 2 of 10 that did, and only from 450 °C. Of 28 that gave an oxide, another nitride or nothing, it wrongly grew the conductor in 11 (4 with that crowding), and nothing in 14. With O₂ or O₃ as the only co-reactant, all 12 processes of Co, Cu, Ni and W really gave oxides, but it gave the metal in 7. It was off by a mean 122 K (23% of the absolute temperature; +89 K with its sign) in 11 lowest reported temperatures of growth, most of all on the nitrides, against 79 K for guessing their median. In 11 temperatures of decomposition, many only bounds and none on Cu or Ni, it was off by 264 K (51%; +264 K), or 135 K (26%; +84 K) with graphite, against 66 K. Those figures count as 650 °C the 2 that didn't grow below that, and the 7 that didn't decompose (1 with graphite)."], "members": [{"member": "Rh(100)", "note": "No temperature can be given in RPBE. The precursor's carbon has no sink in the model's main runs, so any that stays shuts the face, and limits the growth by assumption. A lack of deposition by the precursor alone, or a window's upper end, is therefore no sign that it's stable. In the other limit, if its carbon can also become graphite with no barrier, which may be too easy, the precursor alone first goes on depositing at 225 °C in rev-vdW-DF2. Only bare C atoms and chains become graphite, so any other fragments can jam the face, and delay that by over 100 K. Near or below the simulated amounts of O*, DFT's layers rebuild the face or react, so their saturation is unsure, and a real face may go on reacting.", "rev-vdW-DF2": 498.0, "r²SCAN+rVV10": 523.0, "optB88-vdW": 473.0}, {"member": "Rh(111)", "note": "No temperature can be given in RPBE. The precursor's carbon has no sink in the model's main runs, so any that stays shuts the face, and limits the growth by assumption. A lack of deposition by the precursor alone, or a window's upper end, is therefore no sign that it's stable. In the other limit, if its carbon can also become graphite with no barrier, which may be too easy, the precursor alone first goes on depositing at 225 °C in rev-vdW-DF2. Only bare C atoms and chains become graphite, so any other fragments can jam the face, and delay that by over 100 K.", "rev-vdW-DF2": 498.0, "r²SCAN+rVV10": 498.0, "optB88-vdW": 473.0}, {"member": "Rh(211)", "note": "No temperature can be given in RPBE. In the model all sites are alike, and each fragment and top has the best place that was found, so on this face every site can act as the step's edge, and the terraces have no paths of their own. The precursor's carbon has no sink in the model's main runs, so any that stays shuts the face, and limits the growth by assumption. A lack of deposition by the precursor alone, or a window's upper end, is therefore no sign that it's stable. In the other limit, if its carbon can also become graphite with no barrier, which may be too easy, the precursor alone first goes on depositing at 200 °C in rev-vdW-DF2. Only bare C atoms and chains become graphite, so any other fragments can jam the face, and delay that by over 100 K. Near or below the simulated amounts of C* and O*, DFT's layers rebuild the face or react, so their saturation is unsure, and a real face may go on reacting.", "rev-vdW-DF2": 473.0, "r²SCAN+rVV10": 523.0, "optB88-vdW": 473.0}], "agreement": {"margin": 25.0, "all methods": {"on_each_member's_sign": {"agree": 3, "disagree": 0}, "on_each_pair's_order": {"agree": 0, "disagree": 0, "too_close_to_tell": 3}}, "r²SCAN+rVV10 against rev-vdW-DF2": {"on_each_member's_sign": {"agree": 3, "disagree": 0}, "on_each_pair's_order": {"agree": 0, "disagree": 0, "too_close_to_tell": 3}, "mean_difference": 25.0, "mean_absolute_difference_as_percent_of_the_mean_size": 5.1, "mean_absolute_difference_in_changes_between_members_as_percent_of_their_mean_size": null}, "optB88-vdW against rev-vdW-DF2": {"on_each_member's_sign": {"agree": 3, "disagree": 0}, "on_each_pair's_order": {"agree": 0, "disagree": 0, "too_close_to_tell": 3}, "mean_difference": -16.7, "mean_absolute_difference_as_percent_of_the_mean_size": 3.4, "mean_absolute_difference_in_changes_between_members_as_percent_of_their_mean_size": null}}}, {"quantity": "the width of the film's window of self-limited growth up to 400 °C, in K (25 for each temperature in it)", "methods_and_checks": ["Our own mean-field simulations of thermal ALD on one face of the film, every 25 °C from 50 to 650 °C, with rate constants from plane-wave DFT: rev-vdW-DF2's structures and vibrations, and each functional's single points. Doses are 10 Pa of the precursor for 2 s and 100 Pa of each co-reactant for 10 s. optB88-vdW is close kin to rev-vdW-DF2, and RPBE has no dispersion, which can give a molecule a false barrier to landing. The model has only the film's own surface and buries free carbon only where a quantity says so, so it can miss the decomposition that ends a real window. It assumes that by-products never return, so that an uphill cycle can run, that a dose of Si or B limits itself, and that just one layer of a compound film can react in a cycle, and mixes freely. It also assumes that H and a co-reactant's own species don't crowd the precursor's, though in DFT's layers they do. Many windows rest on that, so a note gives rev-vdW-DF2's value with shared crowding where it differs. Each cycle has its own list of steps, whose choice can change a carbon-bearing precursor's growth hundreds of times, and decide whether there is any. A full layer can jam, since a step's products need their whole size in it, which can give a false lack of growth. Growth can be very sensitive to those sizes: making one residue 7% smaller cut one cycle's a hundredfold, and giving fragments that differ only in H their own sizes, in place of one, moved some onsets by over 200 K, in several functionals alike. Growth counts as the film's where it's near its composition, the precursor doesn't go on depositing with its residues, and no one foreign solid stays favoured, with over one atom a nm² of its foreign elements on the face, through all the doses (in unlimited growth, the precursor's) of the last cycle, or of most of the last ones where they swing. One usually is after some dose, so a real film may be impure. Growth doesn't count as self-limited where a longer dose of the precursor, or of a co-reactant with Al or Zn, was found to raise the deposit steeply, to several layers. All four functionals put every checked deposition from a halide, a carbonyl or RuO4 too far uphill, by about half of its enthalpy's mean size, so a lack of growth, or etching, may be false even where they agree. This model missed our pass mark against published processes (70% of each outcome right, and temperatures within 50 K, better than guessing their median and 75% in order). So did an earlier version, whose cases guided its changes. It ran at its own doses, on flat faces, and is fitted to no case, but wasn't built blind to any. Growth counted, self-limited or not, at any temperature that the paper tried, unless one foreign solid stayed favoured. The figures are rev-vdW-DF2's. Its new cases are too few for a pass. Of 6 processes that grew the metal, it grew it in 3, but all of those are just old cases with one more dose. In 6 that grew an oxide or a nitride, it grew no metal, but nothing else either. For 7 precursors, its temperatures of decomposition were a mean 219 K from the published ones (42% of the absolute temperature; +162 K with its sign), or 120 K (23%; +40 K) if their carbon can become graphite, against 85 K for guessing their median. Many of the published ones are only upper bounds, and one is disputed. On the old cases, which are no test of the changes, it grew the metal in 19 of the 24 that did (RPBE in 4, and rev-vdW-DF2 in 2 if every adsorbate crowds every other), and wrongly in 3 of the 11 that didn't. It was off by 78 K (16%; +58 K) in 18 lowest reported temperatures of growth, against 47 K for guessing, and by 267 K (50%; +255 K) in 8 of decomposition, or 126 K (24%; +37 K) with graphite, against 86 K. Temperatures outside 50 to 650 °C count as those ends, and without graphite 9 of the 15 precursors didn't decompose below 650 °C. Most of the processes that grew the metal burn the ligands of Ru, Rh or Ir, and none confirms the model's growth from a chloride, or of a silicide or an aluminide. The model also missed our pass mark on published processes for Co, Cu, Ni, Pt, W and four nitrides, with no silicide or aluminide among them. They were listed beforehand, but the model was then changed after runs on closely related cycles, and a few weren't calculated. In rev-vdW-DF2 it grew the metal in 13 of 15 that did (7 if every adsorbate crowds every other, and 4 in RPBE), though two of those were only a Cu precursor's own decomposition. The count stayed at 13 until more of nitrogen's steps were added, which made it 14, but that came after these results had been seen, so the gain is no test. It grew the metal in just 2 of 12 more that had been set aside as poorer tests. It grew a conducting nitride in 2 of 10 that did, and only from 450 °C. Of 28 that gave an oxide, another nitride or nothing, it wrongly grew the conductor in 11 (4 with that crowding), and nothing in 14. With O₂ or O₃ as the only co-reactant, all 12 processes of Co, Cu, Ni and W really gave oxides, but it gave the metal in 7. It was off by a mean 122 K (23% of the absolute temperature; +89 K with its sign) in 11 lowest reported temperatures of growth, most of all on the nitrides, against 79 K for guessing their median. In 11 temperatures of decomposition, many only bounds and none on Cu or Ni, it was off by 264 K (51%; +264 K), or 135 K (26%; +84 K) with graphite, against 66 K. Those figures count as 650 °C the 2 that didn't grow below that, and the 7 that didn't decompose (1 with graphite)."], "members": [{"member": "Rh(100)", "note": "With shared crowding, 0 K. The precursor's own deposition leaves 75 K of rev-vdW-DF2's window if its carbon can also become graphite with no barrier. At 275 °C rev-vdW-DF2 favours solid C after Rh(acac)3, by 0.67 eV an atom; and RhO2 after O2, by 0.46 eV an atom. The model keeps such atoms on top, for another dose to remove, so a real film may be less pure, or that solid. The precursor's carbon has no sink in the model's main runs, so any that stays shuts the face, and limits the growth by assumption. A lack of deposition by the precursor alone, or a window's upper end, is therefore no sign that it's stable. In the other limit, if its carbon can also become graphite with no barrier, which may be too easy, the precursor alone first goes on depositing at 225 °C in rev-vdW-DF2. Only bare C atoms and chains become graphite, so any other fragments can jam the face, and delay that by over 100 K. RhO2 leaves as fast as its vapour pressure in the model allows at 350 to 425 °C in RPBE. That rate is an upper bound, and the pressure can be several powers of ten off, so any etching, onset or end of growth there is unsure. Up to 400 °C the film is etched as RhO2 in only some functionals (375 to 400 °C in RPBE), so that may be their error. At 375 °C that gas's vapour pressure is about 1e-17 Pa in rev-vdW-DF2, 1e-23 Pa in r²SCAN+rVV10, 1e-18 Pa in optB88-vdW and 1e-5 Pa in RPBE. Near or below the simulated amounts of O*, DFT's layers rebuild the face or react, so their saturation is unsure, and a real face may go on reacting.", "rev-vdW-DF2": 275.0, "r²SCAN+rVV10": 275.0, "optB88-vdW": 275.0, "RPBE": 0.0}, {"member": "Rh(111)", "note": "With shared crowding, 0 K. The precursor's own deposition leaves 50 K of rev-vdW-DF2's window if its carbon can also become graphite with no barrier. At 300 °C rev-vdW-DF2 favours solid C after Rh(acac)3, by 0.93 eV an atom; and RhO2 after O2, by 0.40 eV an atom. The model keeps such atoms on top, for another dose to remove, so a real film may be less pure, or that solid. The precursor's carbon has no sink in the model's main runs, so any that stays shuts the face, and limits the growth by assumption. A lack of deposition by the precursor alone, or a window's upper end, is therefore no sign that it's stable. In the other limit, if its carbon can also become graphite with no barrier, which may be too easy, the precursor alone first goes on depositing at 225 °C in rev-vdW-DF2. Only bare C atoms and chains become graphite, so any other fragments can jam the face, and delay that by over 100 K. RhO2 leaves as fast as its vapour pressure in the model allows at 350 to 400 °C in RPBE. That rate is an upper bound, and the pressure can be several powers of ten off, so any etching, onset or end of growth there is unsure. Up to 400 °C the film is etched as RhO2 in only some functionals (375 to 400 °C in RPBE), so that may be their error. At 375 °C that gas's vapour pressure is about 1e-17 Pa in rev-vdW-DF2, 1e-23 Pa in r²SCAN+rVV10, 1e-18 Pa in optB88-vdW and 1e-5 Pa in RPBE.", "rev-vdW-DF2": 250.0, "r²SCAN+rVV10": 200.0, "optB88-vdW": 250.0, "RPBE": 0.0}, {"member": "Rh(211)", "note": "With shared crowding, 0 K. The precursor's own deposition leaves 100 K of rev-vdW-DF2's window if its carbon can also become graphite with no barrier. At 275 °C rev-vdW-DF2 favours solid C after Rh(acac)3, by 0.66 eV an atom; and RhO2 after O2, by 0.46 eV an atom. The model keeps such atoms on top, for another dose to remove, so a real film may be less pure, or that solid. In the model all sites are alike, and each fragment and top has the best place that was found, so on this face every site can act as the step's edge, and the terraces have no paths of their own. The precursor's carbon has no sink in the model's main runs, so any that stays shuts the face, and limits the growth by assumption. A lack of deposition by the precursor alone, or a window's upper end, is therefore no sign that it's stable. In the other limit, if its carbon can also become graphite with no barrier, which may be too easy, the precursor alone first goes on depositing at 200 °C in rev-vdW-DF2. Only bare C atoms and chains become graphite, so any other fragments can jam the face, and delay that by over 100 K. RhO2 leaves as fast as its vapour pressure in the model allows at 350 to 425 °C in RPBE. That rate is an upper bound, and the pressure can be several powers of ten off, so any etching, onset or end of growth there is unsure. Up to 400 °C the film is etched as RhO2 in only some functionals (375 to 400 °C in RPBE), so that may be their error. At 375 °C that gas's vapour pressure is about 1e-17 Pa in rev-vdW-DF2, 1e-23 Pa in r²SCAN+rVV10, 1e-18 Pa in optB88-vdW and 1e-5 Pa in RPBE. In rev-vdW-DF2 at 75 to 150 and 325 to 650 °C the cycles leave over 1.5 units of adsorbed oxide on each nm². It's crowded by its footprint, a rough rule on which the growth can depend strongly. Near or below the simulated amounts of C* and O*, DFT's layers rebuild the face or react, so their saturation is unsure, and a real face may go on reacting.", "rev-vdW-DF2": 300.0, "r²SCAN+rVV10": 250.0, "optB88-vdW": 300.0, "RPBE": 0.0}], "agreement": {"margin": 25.0, "all methods but RPBE": {"on_each_member's_sign": {"agree": 3, "disagree": 0}, "on_each_pair's_order": {"agree": 1, "disagree": 0, "too_close_to_tell": 2}}, "all methods": {"on_each_member's_sign": {"agree": 0, "disagree": 0, "too_close_to_tell": 3}, "on_each_pair's_order": {"agree": 0, "disagree": 0, "too_close_to_tell": 3}}, "r²SCAN+rVV10 against rev-vdW-DF2": {"on_each_member's_sign": {"agree": 3, "disagree": 0}, "on_each_pair's_order": {"agree": 1, "disagree": 0, "too_close_to_tell": 2}, "mean_difference": -33.3, "mean_absolute_difference_as_percent_of_the_mean_size": 12.1, "mean_absolute_difference_in_changes_between_members_as_percent_of_their_mean_size": 100.0}, "optB88-vdW against rev-vdW-DF2": {"on_each_member's_sign": {"agree": 3, "disagree": 0}, "on_each_pair's_order": {"agree": 1, "disagree": 0, "too_close_to_tell": 2}, "mean_difference": 0.0, "mean_absolute_difference_as_percent_of_the_mean_size": 0.0, "mean_absolute_difference_in_changes_between_members_as_percent_of_their_mean_size": 0.0}, "RPBE against rev-vdW-DF2": {"on_each_member's_sign": {"agree": 0, "disagree": 0, "too_close_to_tell": 3}, "on_each_pair's_order": {"agree": 0, "disagree": 0, "too_close_to_tell": 3}, "mean_difference": -275.0, "mean_absolute_difference_as_percent_of_the_mean_size": 100.0, "mean_absolute_difference_in_changes_between_members_as_percent_of_their_mean_size": 100.0}}}]}